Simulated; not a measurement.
{"title": "A surface atom desorbs with its end groups (the surface: bare tetragonal SrTiO₃(001), TiO₂-ended; the earlier steps: 4 × HF on one Ti; what leaves with it: F₄; the atom: Ti)", "sort": "a surface atom desorbs with its end groups", "series": [{"series": "A surface atom desorbs with its end groups (the earlier steps: 4 × HF on one cation; what leaves with it: F₄)", "what_changes": "the surface and its site", "here": "bare tetragonal SrTiO₃(001), TiO₂-ended; Ti"}, {"series": "A surface atom desorbs with its end groups (the surface: bare tetragonal SrTiO₃(001), TiO₂-ended; the earlier steps: 4 × HX on one Ti; what leaves with it: X₄; the atom: Ti)", "what_changes": "the halogen X", "here": "F"}], "method": "The structures were to be converged with r²SCAN+rVV10 on a slab, in the DFT code, after any search for them with a learned potential.", "no_result": "The step wasn't searched, since the product of the earlier step *TiF₃ + *O + HF(g) → *TiF₃–F + *O–H rearranged as it relaxed. ", "run_times": ["search for the lowest product with the learned potential PET-MAD and D3(BJ), 6 runs (106 to 112 atoms): 338 to 851 s each on 16 vCPUs (AMD EPYC, Intel Xeon).", "r²SCAN+rVV10 relaxation, with the learned potential PET-MAD choosing the steps, 16 runs (104 to 112 atoms): 55 to 341 s each on 16 vCPUs (AMD EPYC, Intel Xeon, Intel Xeon 6975P-C).", "r²SCAN+rVV10 single point, with a search for lower electronic states, 16 runs (104 to 112 atoms): 217 to 760 s each on 16 vCPUs (AMD EPYC, AMD EPYC 9R45, Intel Xeon, Intel Xeon 6975P-C).", "r²SCAN+rVV10 relaxation of a molecule in the DFT code, with the learned potential PET-MAD choosing the steps (2 atoms): 11 s on 8 vCPUs (AMD EPYC).", "r²SCAN+rVV10 single point of a molecule in the DFT code, with a search for lower electronic states (2 atoms): 17 s on 8 vCPUs (AMD EPYC)."]}